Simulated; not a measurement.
{"formula": "Fr2SnTeS2", "space_group": "C2/m", "property": "relaxed structure and formation energy", "method": {"name": "r²SCAN+rVV10", "program": "dft", "known_error": "On compounds with a large volume per atom in our tests, it missed measured formation enthalpies by 0.06 eV per atom and volumes by 1.7% on average."}, "notes": ["The values with spin–orbit coupling rest on a further run, with no atom moved. All the others leave it out.", "The hull is built from a list of measured and predicted phases of these elements, in the same method. Most of those were relaxed by a learned potential and then loosely by DFT, which in a few left the potential's cell as it was.", "A label such as Fr1 counts that element's sites, in the structure's order.", "Our list of phases has no other structure of this formula, so none was compared.", "Nearly all the compounds of Fr from which the hull is built are copies of like elements' compounds, so a missing competing phase is likelier than usual.", "Francium has no stable isotope, so this crystal is radioactive.", "The gap in r²SCAN+rVV10 is typically 20 to 30% too narrow, by our tests."], "structure": {"cell": {"a": 14.587, "b": 7.615, "c": 10.678, "beta": 125.03}, "sites": [["Fr", "4i", 0.071, 0, 0.3546], ["Fr", "4i", 0.2691, 0, 0.1435], ["Sn", "4i", 0.3837, 0, 0.8144], ["Te", "4i", 0.4028, 0, 0.5792], ["S", "4g", 0, 0.2618, 0], ["S", "4i", 0.2061, 0, 0.7679]], "relaxed_in": "r²SCAN+rVV10", "before_relaxation": {"source": "a guess, made by putting other elements into another crystal's structure, with its cell estimated from like compounds, by learned potentials and a fit to DFT's volumes", "space_group": "C2/m", "cell": {"a": 14.996, "b": 7.646, "c": 10.932, "beta": 126.37}, "sites": [["Fr", "4i", 0.071, 0, 0.3611], ["Fr", "4i", 0.2687, 0, 0.1453], ["Sn", "4i", 0.3822, 0, 0.8146], ["Te", "4i", 0.399, 0, 0.5793], ["S", "4g", 0, 0.2582, 0], ["S", "4i", 0.2069, 0, 0.7716]]}}, "values": {"formation_energy_eV_per_atom": -1.024, "energy_above_hull_meV_per_atom": 0, "band_gap_eV": 1.91, "gap_is_direct": false, "least_direct_gap_eV": 2.03, "density_g_per_cm3": 5.17, "volume_Å3_per_atom": 40.47, "magnetic_order": "none", "formation_energy_with_spin_orbit_eV_per_atom": -1.025, "band_gap_with_spin_orbit_eV": 1.84, "least_direct_gap_with_spin_orbit_eV": 1.97, "dimensions_of_bonding": 3, "is_polar": false, "nearest_neighbours_Å": {"Sn–S": 2.34, "Sn–Te": 2.68, "Fr–S": 3.46}, "neighbours": {"Fr1": "4 S (1 at 3.46, 1 at 3.66 and 2 at 3.86 Å) and 3 Te (2 at 3.85 and 1 at 3.98 Å) [distorted FrS₄Te₃ pentagonal bipyramid]", "Fr2": "5 S (1 at 3.56, 2 at 3.85 and 2 at 3.89 Å) and 2 Te at 3.88 and 3.93 Å", "Sn": "3 S (1 at 2.34 and 2 at 2.50 Å) and 1 Te at 2.68 Å [SnS₃Te tetrahedron, angles 93 to 120°]", "Te": "1 Sn at 2.68 Å and 5 Fr at 3.85 to 3.98 Å", "S1": "2 Sn at 2.50 Å (87° apart) and 4 Fr (2 at 3.85 and 2 at 3.86 Å)", "S2": "1 Sn at 2.34 Å and 5 Fr at 3.46 to 3.89 Å"}, "shortest_distances_of_other_pairs_Å": {"Sn–Sn": 3.43}, "lowest_mixture_of_other_formulas": [{"formula": "Fr2SnS3", "space_group": "C2/m", "share_of_atoms": 0.571, "formation_energy_eV_per_atom": -1.114, "structure_is_by_analogy": true}, {"formula": "Fr3SnTe3", "space_group": "C2/c", "share_of_atoms": 0.167, "formation_energy_eV_per_atom": -1.017, "structure_is_by_analogy": true}, {"formula": "Fr2SnTe4", "space_group": "Pnma", "share_of_atoms": 0.167, "formation_energy_eV_per_atom": -0.743, "structure_is_by_analogy": true}, {"formula": "FrSnS2", "space_group": "Pnma", "share_of_atoms": 0.095, "formation_energy_eV_per_atom": -0.978, "structure_is_by_analogy": true}], "energy_above_that_mixture_meV_per_atom": -1}, "notes_on_the_results": {"notes": ["DFT reaches this structure both by itself and after a learned potential has taken the relaxation's first steps. No distortion of lower symmetry was looked for, except any that an order of spins or orbitals brings, so the crystal may be unstable against one.", "Through its 1 Te and 3 S, Sn shares an edge with 1 Sn. That count leaves out Fr.", "The formation energy is relative to bcc Fr (a calculated form, as the solid has never been made), grey Sn, trigonal Te and orthorhombic S₈.", "The relaxed crystal is itself among the listed phases, one built by analogy with a form of Cs₂SnTeS₂.", "No moments survive from a start with parallel spins.", "The band gap is indirect, from the zone-boundary point k = (1, 0, 0) to Γ. The least direct gap lies at Γ. Here k is in the reciprocal axes of the conventional cell."]}, "run_times": {"relaxation_and_ground_state": ["The learned potential PET-MAD, first guess at the structure, which DFT may not use (12 atoms): 11 s on 4 vCPUs (Intel Xeon).", "r²SCAN+rVV10 single point, 3 runs (12 atoms): from 32 s (16 k-points) to 2.1 min (24 k-points, spin-polarised) on 4 vCPUs, summing to 4.5 min.", "r²SCAN+rVV10 relaxation, 3 runs (12 atoms): from 21 s (96 k-points, 2 steps) to 67 s (16 k-points, 6 steps) on 16 vCPUs, summing to 2.5 min.", "r²SCAN+rVV10 single point with band energies, 2 runs (12 atoms, 24 k-points): 14 s (bands at 65 k-points) and 22 s (bands at 21 k-points) on 16 vCPUs.", "r²SCAN+rVV10+SOC single point with band energies (12 atoms, 16 k-points, bands at 10 k-points): 40 s on 16 vCPUs (AMD EPYC).", "Together these used 79 vCPU-minutes."]}}